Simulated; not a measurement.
{"material": "Fm-3m K₂S(110) on Ima2 Ca₂Al₂O₅(010)", "family": "junctions of semiconductors and insulators", "design": {"substrate": "Ca2Al2O5", "film": "K2S", "fit": 1}, "method": "One abrupt interface between two stoichiometric slabs in vacuum, at 0 K, with the film strained to the substrate. Indices are on the axes of each space group's standard setting. Each crystal was relaxed beforehand in r²SCAN+rVV10 in VASP. The learned potential PET-MAD ranked its faces and endings, and with D3 chose the arrangement, and but for magnetic metals and some other magnets set the film's thinning and inner displacements and each slab's far face, which DFT holds as they are. r²SCAN+rVV10 in our DFT code (PAW, 480 eV, dipole correction) relaxed up to 6 Å on each side of the interface, and the same atoms of each slab alone, for up to three pairs of endings. The values are those of the pair with the highest work of separation less the cost of its two cuts, which is the potential's less what the bare slabs gain in DFT. Band edges are those of the unstrained bulk crystals in HSE06, plus any spin–orbit shift from r²SCAN in VASP, lined up by the atoms' potentials in each slab's middle, and followed to the interface along any field there.", "check_against_measurements": {"summary": "The valence offsets were compared with published measurements on 103 pairs, whatever face was measured, and the conduction offsets on 40, many of them derived from measured gaps. They were 0.91 and 0.93 eV off (root mean square). Half of the valence offsets were within 0.38 eV, but 19 missed by over 1 eV, and the worst by 3.9 eV. Sorted afterwards, those with a face that is said to be made neutral by a partly filled plane, or with a warning of a field, did no better than predicting no change, and those with a gap of over 6 eV were about 1.2 eV off. The work and the dipole are unchecked. About a fifth of the library was added after this comparison: most of its magnets, ordered alloys and semimetals, every crystal of over 24 atoms, and those with Pr, Nd or a noble gas.", "properties": {"valence offset": {"bar": "missed, with a mean error in a change of 0.92 eV, against a bar of 0.35 and 1.76 for predicting no change", "least_change_taken_as_resolved": "0.95 eV"}, "conduction offset": {"bar": "missed, with a mean error in a change of 0.70 eV, against a bar of 0.35 and 1.42 for predicting no change", "least_change_taken_as_resolved": "0.95 eV"}}}, "known_limit": "Our DFT code often warns that a k-mesh, which is shifted off Γ, lacks the crystal's symmetry. For 107 bulk crystals with that warning, the HSE06 gaps were within 0.1 eV of VASP's. Its effect on the slabs is untested.", "warnings": ["Nothing tests how far the two crystals would react in time, or whether this interface could be grown. Other faces, endings or oxygen contents can give very different values."], "caution": "Some of these results are doubtful; see the notes after them.", "substrate": {"formula": "Ca2Al2O5", "space_group": "Ima2", "lattice_lengths_A": [14.377, 5.391, 5.214], "face": "(010)", "cells_in_the_ending": 1, "outer_planes_before_relaxing": "O₂, O at 0.6 Å, Ca₂AlO₂ at 1.1 Å, Ca₂Al₂O₂ at 1.5 Å (the cut goes through a plane of O₄, and leaves it partly filled, with O₂)", "on_the_relaxed_bare_face": "each element's outermost atom lies at a depth of 0.0 Å for O, 0.7 Å for Al and 0.8 Å for Ca", "hse06_gap_eV": 5.29, "r2scan_rvv10_gap_without_spin_orbit_coupling_eV": 4.25, "spin_orbit_coupling_included": false, "bare_ionisation_energy_eV": 7.15, "bare_electron_affinity_eV": 1.86}, "film": {"formula": "K2S", "space_group": "Fm-3m", "lattice_lengths_A": [7.365, 7.365, 7.365], "face": "(110)", "cells_in_the_ending": 1, "outer_planes_before_relaxing": "K₂S, K₂S at 2.6 Å", "on_the_relaxed_bare_face": "each element's outermost atom lies at a depth of 0.0 Å for K and 0.2 Å for S", "note": "The lattice lengths are the unstrained crystal's, and the bare levels the strained film's.", "hse06_gap_eV": 3.36, "r2scan_rvv10_gap_without_spin_orbit_coupling_eV": 2.68, "spin_orbit_coupling_included": false, "bare_ionisation_energy_eV": 4.52, "bare_electron_affinity_eV": 1.16}, "fit": "2 cells of K₂S(110) on 1 of Ca₂Al₂O₅(010), with [1-10] along [001], in 75.0 Å² and 168 atoms; the film is strained by +0.1% and −2.4% in the plane and +1.0% along its normal", "values": {"valence_offset_eV": 0.85, "conduction_offset_eV": -1.09, "work_of_separation_J_per_m2": 1.17, "shortest_distance_across_A": 2.38, "interface_dipole_eV": -1.79, "alignment": "straddling (type I), with the lower conduction edge in K₂S and the higher valence edge in K₂S"}, "standard_errors": {}, "definitions": {"valence_offset_eV": "The film's valence edge less the substrate's.", "conduction_offset_eV": "The film's conduction edge less the substrate's.", "work_of_separation_J_per_m2": "The energy to part the interface into two relaxed slabs, with the film still strained.", "shortest_distance_across_A": "The shortest distance between an atom of the substrate and one of the film.", "interface_dipole_eV": "How far joining raises the film's levels against the substrate's, from where a common vacuum level puts them."}, "search": ["the learned potential PET-MAD, with D3's dispersion, relaxed 32 placings, and has a work of separation of 1.25 J/m² for this one", "Ca₂Al₂O₅ ends, before relaxing and in one cell of its face, in O₂, O at 0.6 Å, Ca₂AlO₂ at 1.1 Å, Ca₂Al₂O₂ at 1.5 Å (the cut goes through a plane of O₄, and leaves it partly filled, with O₂)", "K₂S ends, before relaxing and in one cell of its face, in K₂S, K₂S at 2.6 Å"], "other_endings": [], "bonding": "shortest distance across 2.38 Å (S–Al, the film's atom first); contacts within 1.17 times their covalent radii and 0.7 Å of both atoms' shortest: S–Al 1.3 per nm² at 2.38 Å, K–O 10.7 per nm² at 2.55–2.86 Å, S–Ca 2.7 per nm² at 2.94–3.24 Å, K–Ca 1.3 per nm² at 3.27 Å, K–Al 1.3 per nm² at 3.39 Å", "structure": {"cell_A": [[5.214, 0.0, 0.0], [0.0, 14.377, 0.0], [0.0, 0.0, 50.4]], "symbols": "O O O Al O O Ca Ca Al Al Ca Ca O O Al O O O O O O Al O O Ca Ca Al Al Ca Ca O O Al O O O O O O Al O O Ca Ca Al Al Ca Ca O O Al O O O O O O Al O O Ca Ca Al Al Ca Ca O O Al O O O O O O Al O O Ca Ca Al Al Ca Ca O O Al O O O O O O Al O O Ca Ca Al Al Ca Ca O O Al O O O O O O Al O O Ca Ca Al Al Ca Ca O O Al O O O K K S K K S K K S K K S K K S K K S K K S K K S K K S K K S K K S K K S K K S K K S", "substrate_atoms": 126, "positions_from_the_learned_potential_A": [[1.18, 7.24, 7.26], [1.18, 14.33, 7.26], [0.65, 10.78, 7.61], [2.28, 10.78, 8.04], [2.86, 2.01, 8.01], [2.86, 5.18, 8.0], [5.21, 1.57, 8.14], [5.21, 5.62, 8.12], [2.47, 0.21, 8.43], [2.47, 6.98, 8.43], [5.21, 12.74, 8.35], [5.21, 8.82, 8.35], [2.88, 12.31, 8.54], [2.88, 9.24, 8.53], [2.48, 3.6, 8.66], [0.7, 3.6, 9.01], [1.39, 6.95, 9.84], [1.39, 0.23, 9.84], [3.99, 0.14, 9.53], [3.99, 7.04, 9.53], [3.28, 3.6, 10.25], [5.03, 3.6, 10.59], [0.16, 9.21, 10.7], [0.16, 12.36, 10.7], [2.64, 8.73, 10.85], [2.64, 12.84, 10.85], [0.06, 7.2, 11.02], [0.06, 14.37, 11.02], [2.65, 5.6, 11.19], [2.65, 1.59, 11.19], [0.1, 5.14, 11.34], [0.1, 2.05, 11.33], [5.03, 10.78, 11.39], [3.26, 10.78, 11.74], [3.93, 14.23, 12.31], [3.93, 7.34, 12.31], [1.33, 7.34, 12.42], [1.33, 14.23, 12.42], [0.65, 10.78, 12.98], [2.4, 10.78, 13.31], [2.73, 2.03, 13.42], [2.73, 5.16, 13.42], [0.02, 1.54, 13.58], [0.02, 5.64, 13.58], [2.66, 14.38, 13.71], [2.66, 7.19, 13.71], [0.02, 12.83, 13.84], [0.02, 8.73, 13.84], [2.73, 12.35, 14.01], [2.73, 9.22, 14.01], [2.4, 3.59, 14.11], [0.65, 3.59, 14.44], [1.35, 7.04, 15.05], [1.35, 0.15, 15.05], [3.95, 0.15, 15.07], [3.95, 7.04, 15.07], [3.25, 3.59, 15.67], [5.01, 3.59, 16.01], [0.13, 9.22, 16.11], [0.13, 12.35, 16.11], [2.62, 8.73, 16.28], [2.62, 12.83, 16.28], [0.05, 7.19, 16.41], [0.05, 14.38, 16.41], [2.62, 5.64, 16.54], [2.62, 1.54, 16.54], [0.13, 5.16, 16.7], [0.13, 2.03, 16.7], [5.01, 10.78, 16.81], [3.25, 10.78, 17.14], [3.95, 14.23, 17.74], [3.95, 7.33, 17.74], [1.35, 7.33, 17.77], [1.35, 14.23, 17.77], [0.65, 10.78, 18.37], [2.4, 10.78, 18.7], [2.73, 2.03, 18.81], [2.73, 5.16, 18.81], [0.02, 1.54, 18.97], [0.02, 5.64, 18.97], [2.66, 14.38, 19.1], [2.66, 7.19, 19.1], [0.02, 12.83, 19.23], [0.02, 8.73, 19.23], [2.73, 12.35, 19.4], [2.73, 9.22, 19.4], [2.4, 3.59, 19.5], [0.65, 3.59, 19.84], [1.33, 7.06, 20.39], [1.33, 0.15, 20.41], [3.94, 0.15, 20.5], [3.92, 7.04, 20.55], [3.27, 3.59, 21.05], [5.02, 3.61, 21.41], [0.06, 9.2, 21.49], [0.13, 12.31, 21.46], [2.65, 8.77, 21.6], [2.63, 12.82, 21.64], [0.09, 7.17, 21.78], [0.04, 14.35, 21.8], [2.69, 5.57, 22.08], [2.65, 1.56, 21.99], [0.17, 5.2, 22.08], [0.13, 2.04, 22.13], [5.02, 10.77, 22.21], [3.27, 10.79, 22.58], [3.98, 14.14, 23.21], [4.0, 7.32, 23.48], [1.4, 7.4, 23.0], [1.36, 14.2, 23.02], [0.68, 10.77, 23.76], [2.43, 10.84, 24.14], [2.9, 1.71, 24.51], [3.17, 4.6, 24.1], [0.04, 1.65, 24.4], [0.07, 5.39, 24.39], [2.45, 14.27, 24.41], [2.46, 7.56, 24.38], [5.13, 12.72, 24.75], [5.16, 8.89, 24.91], [2.76, 12.42, 24.83], [2.75, 9.28, 24.86], [2.61, 3.36, 25.18], [0.88, 3.51, 25.32], [1.33, 7.09, 25.63], [1.1, 14.36, 25.65], [1.62, 8.98, 43.13], [1.62, 5.16, 43.14], [4.23, 10.66, 42.98], [4.23, 5.28, 40.49], [4.23, 8.85, 40.48], [1.62, 7.07, 40.59], [1.63, 8.86, 37.91], [1.63, 5.27, 37.91], [4.23, 10.66, 37.91], [4.23, 5.27, 35.28], [4.23, 8.86, 35.28], [1.63, 7.06, 35.28], [1.63, 8.86, 32.65], [1.63, 5.27, 32.65], [4.23, 10.66, 32.65], [4.1, 5.25, 30.03], [4.39, 8.89, 30.04], [1.64, 7.07, 30.09], [2.2, 8.84, 27.5], [1.1, 5.29, 27.48], [4.9, 10.66, 27.24], [1.62, 1.79, 43.13], [1.62, 12.35, 43.14], [4.23, 3.47, 42.98], [4.23, 12.47, 40.49], [4.23, 1.66, 40.48], [1.62, 14.26, 40.59], [1.63, 1.67, 37.91], [1.63, 12.46, 37.91], [4.23, 3.47, 37.91], [4.23, 12.46, 35.28], [4.23, 1.67, 35.28], [1.63, 14.25, 35.28], [1.63, 1.67, 32.65], [1.63, 12.46, 32.65], [4.23, 3.47, 32.65], [4.36, 12.42, 30.01], [4.07, 1.67, 30.05], [1.61, 14.25, 30.1], [1.03, 1.71, 27.54], [2.15, 12.61, 27.41], [3.54, 3.47, 27.36]], "relaxed_positions_A": [[1.18, 7.24, 7.26], [1.18, 14.33, 7.26], [0.65, 10.78, 7.61], [2.28, 10.78, 8.04], [2.86, 2.01, 8.01], [2.86, 5.18, 8.0], [5.21, 1.57, 8.14], [5.21, 5.62, 8.12], [2.47, 0.21, 8.43], [2.47, 6.98, 8.43], [5.21, 12.74, 8.35], [5.21, 8.82, 8.35], [2.88, 12.31, 8.54], [2.88, 9.24, 8.53], [2.48, 3.6, 8.66], [0.7, 3.6, 9.01], [1.39, 6.95, 9.84], [1.39, 0.23, 9.84], [3.99, 0.14, 9.53], [3.99, 7.04, 9.53], [3.28, 3.6, 10.25], [5.03, 3.6, 10.59], [0.16, 9.21, 10.7], [0.16, 12.36, 10.7], [2.64, 8.73, 10.85], [2.64, 12.84, 10.85], [0.06, 7.2, 11.02], [0.06, 14.37, 11.02], [2.65, 5.6, 11.19], [2.65, 1.59, 11.19], [0.1, 5.14, 11.34], [0.1, 2.05, 11.33], [5.03, 10.78, 11.39], [3.26, 10.78, 11.74], [3.93, 14.23, 12.31], [3.93, 7.34, 12.31], [1.33, 7.34, 12.42], [1.33, 14.23, 12.42], [0.65, 10.78, 12.98], [2.4, 10.78, 13.31], [2.73, 2.03, 13.42], [2.73, 5.16, 13.42], [0.02, 1.54, 13.58], [0.02, 5.64, 13.58], [2.66, 14.38, 13.71], [2.66, 7.19, 13.71], [0.02, 12.83, 13.84], [0.02, 8.73, 13.84], [2.73, 12.35, 14.01], [2.73, 9.22, 14.01], [2.4, 3.59, 14.11], [0.65, 3.59, 14.44], [1.35, 7.04, 15.05], [1.35, 0.15, 15.05], [3.95, 0.15, 15.07], [3.95, 7.04, 15.07], [3.25, 3.59, 15.67], [5.01, 3.59, 16.01], [0.13, 9.22, 16.11], [0.13, 12.35, 16.11], [2.62, 8.73, 16.28], [2.62, 12.83, 16.28], [0.05, 7.19, 16.41], [0.05, 14.38, 16.41], [2.62, 5.64, 16.54], [2.62, 1.54, 16.54], [0.13, 5.16, 16.7], [0.13, 2.03, 16.7], [5.01, 10.78, 16.81], [3.25, 10.78, 17.14], [3.95, 14.23, 17.74], [3.95, 7.33, 17.74], [1.35, 7.33, 17.77], [1.35, 14.23, 17.77], [0.65, 10.78, 18.37], [2.4, 10.78, 18.7], [2.73, 2.03, 18.81], [2.73, 5.16, 18.81], [0.02, 1.54, 18.97], [0.02, 5.64, 18.97], [2.66, 14.38, 19.1], [2.66, 7.19, 19.1], [0.02, 12.83, 19.23], [0.02, 8.73, 19.23], [2.73, 12.35, 19.4], [2.73, 9.22, 19.4], [2.4, 3.59, 19.5], [0.65, 3.59, 19.84], [1.32, 7.06, 20.38], [1.33, 0.15, 20.41], [3.93, 0.15, 20.5], [3.92, 7.04, 20.56], [3.27, 3.59, 21.06], [5.02, 3.61, 21.41], [0.06, 9.2, 21.49], [0.13, 12.3, 21.46], [2.65, 8.77, 21.6], [2.63, 12.82, 21.64], [0.09, 7.18, 21.78], [0.04, 14.35, 21.8], [2.7, 5.57, 22.08], [2.65, 1.56, 22.0], [0.17, 5.2, 22.08], [0.13, 2.05, 22.13], [5.02, 10.77, 22.22], [3.26, 10.79, 22.59], [3.98, 14.14, 23.22], [4.0, 7.31, 23.48], [1.41, 7.4, 22.99], [1.36, 14.2, 23.02], [0.68, 10.77, 23.77], [2.42, 10.84, 24.15], [2.9, 1.71, 24.5], [3.16, 4.61, 24.1], [0.04, 1.64, 24.39], [0.07, 5.38, 24.39], [2.44, 14.26, 24.41], [2.46, 7.56, 24.37], [5.13, 12.72, 24.76], [5.16, 8.88, 24.92], [2.76, 12.42, 24.83], [2.75, 9.27, 24.87], [2.61, 3.36, 25.18], [0.88, 3.5, 25.32], [1.33, 7.07, 25.63], [1.1, 14.36, 25.65], [1.63, 8.98, 43.16], [1.63, 5.16, 43.17], [4.23, 10.66, 43.01], [4.24, 5.28, 40.51], [4.24, 8.85, 40.51], [1.63, 7.07, 40.62], [1.63, 8.86, 37.94], [1.63, 5.27, 37.94], [4.24, 10.66, 37.94], [4.24, 5.27, 35.31], [4.24, 8.86, 35.31], [1.63, 7.07, 35.31], [1.63, 8.86, 32.68], [1.63, 5.27, 32.68], [4.24, 10.66, 32.68], [4.11, 5.25, 30.04], [4.39, 8.9, 30.04], [1.65, 7.07, 30.1], [2.21, 8.84, 27.5], [1.11, 5.29, 27.48], [4.9, 10.66, 27.25], [1.63, 1.79, 43.16], [1.63, 12.35, 43.17], [4.23, 3.47, 43.01], [4.24, 12.47, 40.51], [4.24, 1.66, 40.51], [1.63, 14.26, 40.62], [1.63, 1.67, 37.94], [1.63, 12.46, 37.94], [4.24, 3.47, 37.94], [4.24, 12.46, 35.31], [4.24, 1.67, 35.31], [1.63, 14.25, 35.31], [1.63, 1.67, 32.68], [1.63, 12.46, 32.68], [4.24, 3.47, 32.68], [4.36, 12.41, 30.0], [4.09, 1.68, 30.06], [1.62, 14.25, 30.11], [1.04, 1.7, 27.54], [2.15, 12.6, 27.42], [3.55, 3.47, 27.36]], "largest_force_eV_per_A": 0.01}, "notes_on_the_results": {"warnings": ["Ca₂Al₂O₅'s bare levels, and so the dipole, are those of its partly filled plane, and may be far from a real surface's. So may the line-up, where the crystals hardly bond."]}, "run_times": ["structure search with the learned potential PET-MAD and D3 (168 atoms): 364 s on 16 vCPUs (Intel Xeon).", "r²SCAN+rVV10 potentials and edges of a bulk crystal in our DFT code, 2 runs (3 to 18 atoms): 8 to 11 s each on 16 vCPUs (AMD EPYC).", "HSE06 band edges of a bulk crystal in our DFT code, 2 runs (3 to 18 atoms): 8 to 14 s each on 16 vCPUs (AMD EPYC).", "r²SCAN+rVV10 relaxation of a slab in our DFT code, 3 runs (42 to 168 atoms): 34 to 362 s each on 16 vCPUs (AMD EPYC, Intel Xeon).", "r²SCAN+rVV10 single point of a slab in our DFT code, 3 runs (42 to 168 atoms): 57 to 191 s each on 16 vCPUs (Intel Xeon)."]}